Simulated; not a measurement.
{"material": "I4₁md NbP(103) on I-42m Cu₂ZnGeSe₄(101)", "family": "metals on semiconductors and insulators", "design": {"substrate": "Cu2ZnGeSe4", "film": "NbP", "fit": 1}, "method": "One abrupt interface between two stoichiometric slabs in vacuum, at 0 K, with the film strained to the substrate. Indices are on the axes of each space group's standard setting. Each crystal was relaxed beforehand in r²SCAN+rVV10 in VASP. The learned potential PET-MAD ranked its faces and endings, and with D3 chose the arrangement, and but for magnetic metals and some other magnets set the film's thinning and inner displacements and each slab's far face, which DFT holds as they are. r²SCAN+rVV10 in our DFT code (PAW, 480 eV, dipole correction) relaxed up to 6 Å on each side of the interface, and the same atoms of each slab alone, for up to three pairs of endings. The values are those of the pair with the highest work of separation less the cost of its two cuts, which is the potential's less what the bare slabs gain in DFT. Band edges are those of the unstrained bulk crystals in HSE06, plus any spin–orbit shift from r²SCAN in VASP, lined up by the atoms' potentials in each slab's middle, and followed to the interface along any field there.", "check_against_measurements": {"summary": "The barriers were compared with published measurements on 249 pairs, whatever face was measured and with a pair's two barriers related by its measured gap, and were 0.45 eV off for electrons and 0.53 for holes (root mean square), with the largest misses on wide gaps. Their differences between two substrates under one metal beat predicting none, though for electrons only narrowly without the gaps of over 5 eV, but those between two metals on one substrate didn't: they were 0.44 eV off against 0.38, though 70% of those measured at 0.2 eV or more had the right sign. The works were compared with those of 62 pairs, mostly from liquid drops on ceramics or glass and then raised by 28% (the median by which the solid metals' calculated surface energies exceed their liquids' measured surface tensions), and were 0.76 J/m² too high on average, most of all on nitrides, SiC and diamond, and their differences were worse than predicting none (1.04 against 0.54 J/m²). The dipole is unchecked. Where two metals' barriers were calculated to differ by 0.65 eV or more, the measured difference was typically a third of that, so a ranking of metals is the calculation's, and may not hold in real contacts. The 25 electron barriers that were calculated at 0.6 eV or less, with 1.5 eV or more for holes, were 0.5 eV too low on average. About a fifth of the library was added after this comparison: most of its magnets, ordered alloys and semimetals, every crystal of over 24 atoms, and those with Pr, Nd or a noble gas. Eleven electron barriers with those metals, seven of them Cr's, were then 0.77 eV off, or 0.43 without Cr on BN, which was 2.2 eV too low. Three more were stopped unfinished.", "properties": {"electron barrier": {"bar": "missed, with an error in a change of substrate of 0.63 eV, against a bar of 0.40 and 1.31 for predicting no change", "least_change_taken_as_resolved": "0.65 eV"}, "hole barrier": {"bar": "missed, with an error in a change of substrate of 0.80 eV, against a bar of 0.40 and 1.71 for predicting no change", "least_change_taken_as_resolved": "0.8 eV"}}, "failed": {"a barrier's change between two metals on one substrate": "an error of 0.44 eV, against a bar of 0.40 and 0.38 for predicting no change", "work of separation": "an error in a change of 1.04 J/m², against a bar of 0.45 and 0.54 for predicting no change"}}, "known_limit": "Against measurements of liquid metals on crystals with a gap, this method's works of separation did worse than predicting no change. They are those of ideal, clean faces, and can be many times the measured ones, above all on diamond, SiC and nitrides. Our DFT code often warns that a k-mesh, which is shifted off Γ, lacks the crystal's symmetry. For 107 bulk crystals with that warning, the HSE06 gaps were within 0.1 eV of VASP's. Its effect on the slabs is untested.", "warnings": ["Nothing tests how far the two crystals would react in time, or whether this interface could be grown. Other faces, endings or oxygen contents can give very different values."], "caution": "Some of these results are doubtful; see the notes after them.", "substrate": {"formula": "Cu2ZnGeSe4", "space_group": "I-42m", "lattice_lengths_A": [5.562, 5.562, 11.136], "face": "(101)", "cells_in_the_ending": 1, "outer_planes_before_relaxing": "Se, Ge at 0.6 Å, Se at 1.2 Å, Cu at 1.8 Å", "on_the_relaxed_bare_face": "each element's outermost atom lies at a depth of 0.0 Å for Se, 1.1 Å for Ge, 1.7 Å for Cu and 3.0 Å for Zn", "hse06_gap_eV": 0.8, "r2scan_rvv10_gap_without_spin_orbit_coupling_eV": 0.11, "spin_orbit_coupling_included": true, "bare_ionisation_energy_eV": 5.71, "bare_electron_affinity_eV": 4.92}, "film": {"formula": "NbP", "space_group": "I4_1md", "lattice_lengths_A": [3.334, 3.334, 11.399], "face": "(103)", "cells_in_the_ending": 1, "outer_planes_before_relaxing": "P, NbP at 0.6 Å, Nb at 1.3 Å, P at 2.5 Å", "on_the_relaxed_bare_face": "each element's outermost atom lies at a depth of 0.0 Å for P and 0.7 Å for Nb", "note": "The lattice lengths are the unstrained crystal's, and the bare levels the strained film's.", "bare_work_function_eV": 4.99}, "fit": "4 cells of NbP(103) on 3 of Cu₂ZnGeSe₄(101), with [010] along [11-1], in 103.8 Å² and 200 atoms; the film is strained by +2.2% and +0.4% in the plane and −0.9% along its normal", "values": {"electron_barrier_eV": 0.34, "hole_barrier_eV": 0.46, "work_of_separation_J_per_m2": 1.09, "shortest_distance_across_A": 2.3, "interface_dipole_eV": -0.27}, "standard_errors": {"electron_barrier_eV": 0.2, "hole_barrier_eV": 0.2, "interface_dipole_eV": 0.2, "shortest_distance_across_A": 0.06}, "definitions": {"electron_barrier_eV": "The substrate's conduction edge less the Fermi level.", "hole_barrier_eV": "The Fermi level less the substrate's valence edge.", "work_of_separation_J_per_m2": "The energy to part the interface into two relaxed slabs, with the film still strained.", "shortest_distance_across_A": "The shortest distance between an atom of the substrate and one of the film.", "interface_dipole_eV": "How far joining raises the film's levels against the substrate's, from where a common vacuum level puts them.", "standard_errors": "Rough allowances for tied endings, a field in a slab, charge in r²SCAN's bands or a semimetal's gap on the k-mesh. They aren't statistical, and leave out the method's own error."}, "search": ["the learned potential PET-MAD, with D3's dispersion, relaxed 32 placings of 2 pairs of endings, and has a work of separation of 1.18 J/m² for this one", "Cu₂ZnGeSe₄ ends, before relaxing and in one cell of its face, in Se, Ge at 0.6 Å, Se at 1.2 Å, Cu at 1.8 Å", "NbP ends, before relaxing and in one cell of its face, in P, NbP at 0.6 Å, Nb at 1.3 Å, P at 2.5 Å"], "other_endings": ["in the same DFT with Cu₂ZnGeSe₄ ending in Cu, Se at 0.6 Å, Zn at 1.2 Å, Se at 1.9 Å, which ranks 0.01 J/m² behind: electron barrier 0.29 eV, hole barrier 0.51 eV, dipole −0.23 eV and work of separation 1.09 J/m², with a bare ionisation energy of 5.73 eV for Cu₂ZnGeSe₄ and P–Cu nearest across (its joined cell's furthest atom, of Zn, moved 1.47 Å; less sure, for charge in r²SCAN's own bands, a rearranged joined cell and the start of a reaction or of mixing)", "another pair of endings ties with the first, in this ranking or in the potential's alone, so its values could have come first"], "bonding": "shortest distance across 2.30 Å (P–Se, the film's atom first); contacts within 1.17 times their covalent radii and 0.7 Å of both atoms' shortest: P–Se 1.0 per nm² at 2.30 Å, P–Ge 1.0 per nm² at 2.36 Å, Nb–Se 4.8 per nm² at 2.67–2.88 Å, Nb–Ge 2.9 per nm² at 2.91–3.03 Å", "structure": {"cell_A": [[-2.781, 6.224, 0.0], [-13.904, -6.224, 0.0], [0.0, 0.0, 50.4]], "symbols": "Cu Se Zn Se Cu Se Ge Se Cu Se Zn Se Cu Se Ge Se Cu Se Zn Se Cu Se Ge Se Cu Se Zn Se Cu Se Ge Se Cu Se Zn Se Cu Se Ge Se Cu Se Zn Se Cu Se Ge Se Cu Se Zn Se Cu Se Ge Se Cu Se Zn Se Cu Se Ge Se Cu Se Zn Se Cu Se Ge Se Cu Se Zn Se Cu Se Ge Se Cu Se Zn Se Cu Se Ge Se Cu Se Zn Se Cu Se Ge Se Cu Se Zn Se Cu Se Ge Se Cu Se Zn Se Cu Se Ge Se Cu Se Zn Se Cu Se Ge Se Nb Nb P P Nb Nb P P Nb Nb P P Nb Nb P P Nb Nb P P Nb Nb P P Nb Nb P P Nb Nb P P Nb Nb P P Nb Nb P P Nb Nb P P Nb Nb P P Nb Nb P P Nb Nb P P Nb Nb P P Nb Nb P P Nb Nb P P Nb Nb P P Nb Nb P P Nb Nb P P", "substrate_atoms": 120, "positions_from_the_learned_potential_A": [[-8.16, 3.06, 7.96], [-3.96, -1.66, 7.14], [-5.14, -0.29, 8.61], [-9.83, 1.98, 9.02], [-5.93, 3.89, 9.28], [-1.52, -0.62, 10.09], [-8.33, 1.33, 10.77], [-6.98, 3.21, 11.34], [-5.63, -1.17, 11.91], [-9.71, 0.59, 12.6], [-5.56, 2.51, 13.22], [-4.14, 4.43, 13.85], [-8.34, 0.02, 14.47], [-6.98, 1.85, 15.13], [-5.56, -2.47, 15.71], [-4.2, -0.58, 16.29], [-5.56, 1.26, 16.95], [-9.71, 3.07, 17.57], [-2.78, -1.23, 18.2], [-6.92, 0.69, 18.82], [-8.34, 2.5, 19.44], [-6.98, 4.34, 20.11], [-5.56, 0.01, 20.69], [-9.76, 1.91, 21.26], [-5.56, 3.74, 21.93], [-4.14, 5.56, 22.55], [-8.34, 1.25, 23.17], [-6.92, 3.18, 23.8], [-5.56, -1.24, 24.42], [-9.76, 0.6, 25.08], [-5.56, 2.5, 25.66], [-4.21, 4.38, 26.23], [-8.32, -0.01, 26.9], [-6.97, 1.87, 27.5], [-5.59, -2.43, 28.33], [-4.11, -0.57, 28.85], [-5.3, 1.44, 29.13], [-4.17, 3.16, 30.2], [-2.91, -1.21, 30.96], [-7.11, 0.55, 30.61], [-2.6, 3.06, 7.96], [-15.08, -1.66, 7.14], [-16.26, -0.29, 8.61], [-4.27, 1.98, 9.02], [-14.27, -2.33, 9.28], [-12.64, -0.62, 10.09], [-2.77, 1.33, 10.77], [-15.32, -3.01, 11.34], [-2.85, 5.06, 11.91], [-4.14, 0.59, 12.6], [-13.9, -3.72, 13.22], [-12.49, -1.79, 13.85], [-2.78, 0.02, 14.47], [-1.42, 1.85, 15.13], [-2.78, 3.75, 15.71], [-15.32, -0.58, 16.29], [-13.9, -4.96, 16.95], [-4.14, 3.07, 17.57], [-13.9, -1.23, 18.2], [-1.36, 0.69, 18.82], [-2.78, 2.5, 19.44], [-15.32, -1.89, 20.11], [-13.9, -6.21, 20.69], [-4.2, 1.91, 21.26], [-13.9, -2.48, 21.93], [-12.49, -0.67, 22.55], [-2.78, 1.25, 23.17], [-15.27, -3.05, 23.8], [-2.78, 4.99, 24.42], [-4.2, 0.6, 25.08], [-13.9, -3.73, 25.66], [-12.56, -1.83, 26.18], [-2.8, -0.02, 26.94], [-1.35, 1.79, 27.54], [-2.92, 3.64, 28.19], [-15.28, -0.74, 28.64], [-13.66, -4.95, 29.24], [-12.21, -3.22, 29.96], [-13.69, -1.41, 30.33], [-0.94, 0.34, 31.15], [-10.94, -3.16, 7.96], [-9.52, -1.66, 7.14], [-10.7, -0.29, 8.61], [-12.61, -4.24, 9.02], [-8.71, -2.33, 9.28], [-7.08, -0.62, 10.09], [-11.11, -4.89, 10.77], [-9.76, -3.01, 11.34], [-11.19, -1.17, 11.91], [-15.27, 0.59, 12.6], [-8.34, -3.72, 13.22], [-6.92, -1.79, 13.85], [-13.9, 0.02, 14.47], [-12.54, 1.85, 15.13], [-11.12, -2.47, 15.71], [-9.76, -0.58, 16.29], [-11.12, 1.26, 16.95], [-12.49, -3.15, 17.57], [-8.34, -1.23, 18.2], [-12.49, 0.69, 18.82], [-11.12, -3.72, 19.44], [-9.76, -1.89, 20.11], [-11.12, 0.01, 20.69], [-12.54, -4.32, 21.26], [-8.34, -2.48, 21.93], [-6.92, -0.67, 22.55], [-11.12, -4.97, 23.17], [-9.71, -3.05, 23.8], [-11.12, -1.24, 24.42], [-15.32, 0.6, 25.08], [-8.34, -3.73, 25.66], [-6.95, -1.86, 26.3], [-13.89, 0.03, 26.89], [-12.42, 1.8, 27.51], [-11.07, -2.5, 27.98], [-9.78, -0.57, 28.69], [-11.02, 1.28, 29.44], [-7.11, -3.04, 30.29], [-8.75, -1.27, 30.83], [-12.8, 0.71, 30.89], [-7.25, 3.04, 43.2], [-10.31, 1.67, 42.82], [-3.46, -0.87, 43.26], [-6.65, -2.3, 42.51], [-5.34, 3.89, 41.21], [-8.3, 2.57, 40.56], [-10.65, 1.51, 40.47], [-4.56, -1.36, 39.91], [-8.2, -2.99, 38.65], [-6.31, 3.46, 38.05], [-8.63, 2.42, 38.02], [-11.61, 1.08, 37.41], [-6.2, -2.1, 36.16], [-9.15, -3.42, 35.54], [-6.63, 3.34, 35.56], [-9.59, 1.98, 34.91], [-4.08, -1.2, 33.58], [-7.13, -2.59, 33.05], [-9.49, -3.5, 33.07], [-7.58, 2.83, 32.63], [-12.12, -4.74, 43.2], [-1.27, 0.11, 42.82], [-11.11, -2.43, 43.26], [-14.3, -3.85, 42.51], [-10.21, -3.89, 41.21], [-13.17, -5.21, 40.56], [-1.61, -0.04, 40.47], [-12.2, -2.92, 39.91], [-1.94, 1.68, 38.65], [-11.17, -4.32, 38.05], [-13.5, -5.36, 38.02], [-2.59, -0.47, 37.46], [-13.83, -3.63, 36.18], [-2.92, 1.24, 35.58], [-11.48, -4.44, 35.53], [-0.57, 0.43, 35.05], [-11.82, -2.71, 33.67], [-0.93, 2.04, 33.2], [-3.28, 1.19, 33.08], [-12.5, -4.86, 32.66], [-5.86, -0.08, 43.2], [-8.92, -1.44, 42.82], [-4.85, 2.24, 43.26], [-8.04, 0.81, 42.51], [-3.95, 0.78, 41.21], [-6.91, -0.55, 40.56], [-9.26, -1.6, 40.47], [-5.95, 1.75, 39.91], [-9.59, 0.12, 38.65], [-4.92, 0.35, 38.05], [-7.24, -0.69, 38.02], [-10.22, -2.03, 37.41], [-7.57, 1.0, 36.15], [-10.54, -0.31, 35.54], [-5.21, 0.15, 35.54], [-8.19, -1.15, 34.9], [-5.56, 1.92, 33.77], [-8.53, 0.54, 33.08], [-10.86, -0.47, 33.05], [-6.24, -0.26, 32.58], [-13.51, -1.63, 43.2], [-2.66, 3.22, 42.82], [-12.5, 0.69, 43.26], [-15.69, -0.74, 42.51], [-11.6, -0.78, 41.21], [-14.56, -2.1, 40.56], [-3.0, 3.07, 40.47], [-13.59, 0.2, 39.91], [-3.33, 4.79, 38.65], [-12.56, -1.21, 38.05], [-14.89, -2.25, 38.02], [-3.97, 2.63, 37.44], [-15.22, -0.52, 36.17], [-4.31, 4.37, 35.62], [-12.86, -1.33, 35.53], [-1.98, 3.55, 34.97], [-13.17, 0.39, 33.62], [-16.28, -0.85, 33.17], [-4.51, 4.09, 33.18], [-14.09, -1.87, 32.57]], "relaxed_positions_A": [[-8.16, 3.06, 7.96], [-3.96, -1.66, 7.14], [-5.14, -0.29, 8.61], [-9.83, 1.98, 9.02], [-5.93, 3.89, 9.28], [-1.52, -0.62, 10.09], [-8.33, 1.33, 10.77], [-6.98, 3.21, 11.34], [-5.63, -1.17, 11.91], [-9.71, 0.59, 12.6], [-5.56, 2.51, 13.22], [-4.14, 4.43, 13.85], [-8.34, 0.02, 14.47], [-6.98, 1.85, 15.13], [-5.56, -2.47, 15.71], [-4.2, -0.58, 16.29], [-5.56, 1.26, 16.95], [-9.71, 3.07, 17.57], [-2.78, -1.23, 18.2], [-6.92, 0.69, 18.82], [-8.34, 2.5, 19.44], [-6.98, 4.34, 20.11], [-5.56, 0.01, 20.69], [-9.76, 1.91, 21.26], [-5.56, 3.74, 21.93], [-4.14, 5.56, 22.55], [-8.34, 1.25, 23.17], [-6.92, 3.18, 23.8], [-5.56, -1.24, 24.42], [-9.76, 0.6, 25.08], [-5.56, 2.5, 25.66], [-4.21, 4.38, 26.22], [-8.32, 0.0, 26.9], [-6.95, 1.87, 27.5], [-5.56, -2.42, 28.29], [-4.09, -0.55, 28.83], [-5.32, 1.42, 29.17], [-4.19, 3.16, 30.21], [-2.93, -1.19, 30.96], [-7.11, 0.52, 30.63], [-2.6, 3.06, 7.96], [-15.08, -1.66, 7.14], [-16.26, -0.29, 8.61], [-4.27, 1.98, 9.02], [-14.27, -2.33, 9.28], [-12.64, -0.62, 10.09], [-2.77, 1.33, 10.77], [-15.32, -3.01, 11.34], [-2.85, 5.06, 11.91], [-4.14, 0.59, 12.6], [-13.9, -3.72, 13.22], [-12.49, -1.79, 13.85], [-2.78, 0.02, 14.47], [-1.42, 1.85, 15.13], [-2.78, 3.75, 15.71], [-15.32, -0.58, 16.29], [-13.9, -4.96, 16.95], [-4.14, 3.07, 17.57], [-13.9, -1.23, 18.2], [-1.36, 0.69, 18.82], [-2.78, 2.5, 19.44], [-15.32, -1.89, 20.11], [-13.9, -6.21, 20.69], [-4.2, 1.91, 21.26], [-13.9, -2.48, 21.93], [-12.49, -0.67, 22.55], [-2.78, 1.25, 23.17], [-15.27, -3.05, 23.8], [-2.78, 4.99, 24.42], [-4.2, 0.6, 25.08], [-13.9, -3.73, 25.66], [-12.55, -1.83, 26.18], [-2.77, 0.01, 26.92], [-1.34, 1.81, 27.56], [-2.94, 3.66, 28.2], [-15.29, -0.71, 28.64], [-13.65, -4.91, 29.26], [-12.22, -3.16, 29.98], [-13.69, -1.34, 30.31], [-0.94, 0.35, 31.15], [-10.94, -3.16, 7.96], [-9.52, -1.66, 7.14], [-10.7, -0.29, 8.61], [-12.61, -4.24, 9.02], [-8.71, -2.33, 9.28], [-7.08, -0.62, 10.09], [-11.11, -4.89, 10.77], [-9.76, -3.01, 11.34], [-11.19, -1.17, 11.91], [-15.27, 0.59, 12.6], [-8.34, -3.72, 13.22], [-6.92, -1.79, 13.85], [-13.9, 0.02, 14.47], [-12.54, 1.85, 15.13], [-11.12, -2.47, 15.71], [-9.76, -0.58, 16.29], [-11.12, 1.26, 16.95], [-12.49, -3.15, 17.57], [-8.34, -1.23, 18.2], [-12.49, 0.69, 18.82], [-11.12, -3.72, 19.44], [-9.76, -1.89, 20.11], [-11.12, 0.01, 20.69], [-12.54, -4.32, 21.26], [-8.34, -2.48, 21.93], [-6.92, -0.67, 22.55], [-11.12, -4.97, 23.17], [-9.71, -3.05, 23.8], [-11.12, -1.24, 24.42], [-15.32, 0.6, 25.08], [-8.34, -3.73, 25.66], [-6.96, -1.85, 26.29], [-13.88, 0.02, 26.89], [-12.41, 1.78, 27.52], [-11.07, -2.51, 27.98], [-9.74, -0.61, 28.71], [-11.02, 1.22, 29.44], [-7.01, -3.15, 30.24], [-8.63, -1.38, 30.77], [-12.82, 0.77, 30.9], [-7.28, 3.04, 43.23], [-10.34, 1.68, 42.85], [-3.49, -0.86, 43.3], [-6.68, -2.29, 42.54], [-5.37, 3.9, 41.24], [-8.33, 2.57, 40.59], [-10.68, 1.52, 40.5], [-4.59, -1.35, 39.94], [-8.23, -2.98, 38.68], [-6.34, 3.47, 38.08], [-8.66, 2.43, 38.06], [-11.65, 1.08, 37.45], [-6.23, -2.1, 36.17], [-9.19, -3.42, 35.57], [-6.67, 3.34, 35.59], [-9.62, 1.97, 34.95], [-4.11, -1.18, 33.62], [-7.17, -2.58, 33.05], [-9.51, -3.52, 33.11], [-7.62, 2.83, 32.62], [-12.15, -4.73, 43.23], [-1.3, 0.12, 42.85], [-11.14, -2.42, 43.3], [-14.33, -3.85, 42.54], [-10.24, -3.88, 41.24], [-13.2, -5.21, 40.59], [-1.65, -0.03, 40.5], [-12.24, -2.91, 39.94], [-1.98, 1.69, 38.68], [-11.21, -4.31, 38.08], [-13.53, -5.35, 38.06], [-2.63, -0.46, 37.49], [-13.86, -3.62, 36.2], [-2.95, 1.25, 35.63], [-11.51, -4.44, 35.56], [-0.59, 0.46, 35.07], [-11.84, -2.71, 33.67], [-0.97, 2.07, 33.19], [-3.3, 1.19, 33.13], [-12.57, -4.88, 32.69], [-5.89, -0.07, 43.23], [-8.95, -1.44, 42.85], [-4.88, 2.25, 43.3], [-8.07, 0.82, 42.54], [-3.98, 0.79, 41.24], [-6.94, -0.54, 40.59], [-9.29, -1.59, 40.5], [-5.98, 1.76, 39.94], [-9.62, 0.13, 38.68], [-4.95, 0.36, 38.08], [-7.27, -0.69, 38.06], [-10.26, -2.02, 37.45], [-7.61, 1.02, 36.18], [-10.58, -0.31, 35.58], [-5.25, 0.18, 35.57], [-8.22, -1.13, 34.94], [-5.6, 1.94, 33.77], [-8.55, 0.56, 33.1], [-10.88, -0.45, 33.05], [-6.27, -0.27, 32.61], [-13.54, -1.62, 43.23], [-2.69, 3.23, 42.85], [-12.53, 0.69, 43.3], [-15.72, -0.73, 42.54], [-11.63, -0.77, 41.24], [-14.59, -2.09, 40.59], [-3.04, 3.08, 40.5], [-13.63, 0.2, 39.94], [-3.37, 4.8, 38.68], [-12.6, -1.2, 38.08], [-14.92, -2.24, 38.06], [-4.01, 2.64, 37.48], [-15.25, -0.52, 36.2], [-4.34, 4.38, 35.65], [-12.9, -1.32, 35.54], [-2.01, 3.56, 35.01], [-13.18, 0.4, 33.66], [-16.31, -0.86, 33.18], [-4.57, 4.12, 33.22], [-14.12, -1.84, 32.58]], "largest_force_eV_per_A": 0.077}, "notes_on_the_results": {"warnings": ["The Fermi level has reached r²SCAN's own valence band, whose carriers hold it back, so the barriers are less sure. The edges are read just behind the relaxed atoms."]}, "run_times": ["structure search with the learned potential PET-MAD and D3 (200 atoms): 374 s on 16 vCPUs (AMD EPYC).", "r²SCAN+rVV10 potentials and edges of a bulk crystal in our DFT code (8 atoms): 9 s on 16 vCPUs (Intel Xeon).", "HSE06 band edges of a bulk crystal in our DFT code (8 atoms): 12 s on 16 vCPUs (AMD EPYC).", "r²SCAN+rVV10 relaxation of a slab in our DFT code, 5 runs (80 to 200 atoms): 129 to 1,871 s each on 16 vCPUs (Intel Xeon).", "r²SCAN+rVV10 single point of a slab in our DFT code, 2 runs (200 atoms): 336 to 338 s each on 60 vCPUs (Intel Xeon).", "r²SCAN+rVV10 single point of a slab in our DFT code, 3 runs (80 to 120 atoms): 89 to 499 s each on 16 vCPUs (AMD EPYC, Intel Xeon)."]}